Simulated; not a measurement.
{"material": "amorphous Si₄₆Al₃₈Sc₁₆ oxynitride with 23% N", "family": "silicate, aluminate and oxynitride glasses", "design": {"Al": 38, "Mg": 0, "Sr": 0, "La": 0, "Y": 0, "Sc": 16, "Ta": 0, "Ti": 0, "nitrogen": 23}, "nominal_atomic_percent": {"Si": 18.03, "Al": 14.89, "Sc": 6.27, "O": 46.82, "N": 13.99}, "method": "One small cell of this glass, which a learned potential quenched from the melt. r²SCAN in the DFT code relaxed the atoms without spin, in a cell whose volume the potential had set, and HSE06 was run on the result. A gap lies between a cell's highest filled and lowest empty levels at Γ, so tail and defect states count. The formation energy is from the elements' crystals and O₂ and N₂ molecules, with no correction. The quench is many orders of magnitude faster than any real melt's, and the glass has no hydrogen or pores, so a deposited film may be denser or lighter. This composition may crystallise, unmix or lose nitrogen when it is really melted.", "check_against_measurements": "None of these values has been checked against measurements.", "atoms_in_the_cell": {"Al": 12, "N": 11, "O": 37, "Sc": 5, "Si": 14}, "shows_crystalline_order": false, "formation_energy_ev_per_atom": -2.648, "r2scan_gap_ev": 3.366, "hse06_gap_ev": 4.475, "relaxation": {"converged": true, "steps": 9, "energy_change_ev": -0.134, "largest_force_left_ev_per_angstrom": 0.017}, "structure_from_the_learned_potential": {"cubic_cell_side_angstrom": 9.89, "positions_angstrom": {"Al": [[8.453, 7.928, 2.239], [2.538, 2.446, 5.93], [3.216, 5.205, 0.765], [2.75, 8.753, 8.07], [6.618, 2.702, 0.49], [0.568, 2.405, 3.943], [7.964, 5.706, 0.032], [9.198, 2.954, 6.856], [2.043, 2.1, 1.303], [1.687, 7.385, 2.746], [7.753, 7.459, 7.571], [9.413, 0.93, 1.271]], "N": [[0.666, 2.079, 5.85], [9.537, 9.513, 9.789], [9.345, 6.8, 9.043], [1.776, 5.959, 7.155], [9.487, 9.442, 5.443], [8.188, 7.647, 4.025], [9.536, 4.256, 8.054], [9.095, 6.776, 6.477], [4.096, 5.353, 8.898], [1.819, 4.585, 9.589], [6.609, 5.33, 4.368]], "O": [[5.325, 1.665, 0.082], [6.665, 4.195, 9.413], [6.738, 6.421, 8.621], [3.059, 8.378, 3.118], [4.722, 0.596, 3.472], [0.545, 4.193, 3.429], [5.458, 2.994, 4.733], [0.897, 1.352, 2.478], [4.675, 5.625, 1.628], [9.021, 4.389, 0.805], [7.938, 1.527, 0.087], [7.796, 3.326, 5.936], [2.936, 3.546, 1.952], [1.955, 7.972, 9.421], [2.403, 2.921, 4.221], [6.488, 7.6, 6.164], [3.297, 5.23, 4.269], [2.909, 3.5, 7.209], [7.313, 9.192, 8.125], [5.537, 7.915, 3.735], [0.335, 7.794, 1.674], [8.672, 2.295, 3.581], [8.342, 9.729, 2.297], [3.852, 1.214, 5.926], [9.029, 1.225, 7.604], [2.938, 0.82, 0.659], [6.669, 3.399, 2.101], [4.29, 9.511, 8.664], [4.964, 9.143, 1.329], [6.334, 0.583, 5.472], [1.016, 7.277, 4.424], [3.673, 8.114, 6.643], [5.725, 4.625, 6.903], [1.582, 9.831, 7.354], [0.568, 2.336, 0.27], [2.087, 5.789, 2.188], [7.72, 6.502, 1.568]], "Sc": [[5.386, 9.221, 6.894], [2.732, 6.73, 5.543], [8.05, 0.452, 4.191], [5.144, 4.483, 2.996], [8.331, 4.293, 2.846]], "Si": [[5.044, 1.395, 4.851], [6.461, 4.113, 5.573], [8.362, 0.342, 8.865], [9.464, 7.758, 5.149], [0.353, 0.539, 6.542], [5.676, 5.132, 8.457], [4.556, 8.933, 2.892], [2.673, 4.817, 8.12], [6.691, 7.061, 4.584], [0.129, 5.917, 7.643], [0.306, 3.891, 9.626], [4.41, 0.375, 0.248], [2.214, 4.409, 3.284], [0.396, 8.006, 9.85]]}}, "structure_relaxed_by_dft": {"cubic_cell_side_angstrom": 9.89, "positions_angstrom": {"Al": [[8.447, 7.957, 2.21], [2.547, 2.46, 5.945], [3.215, 5.222, 0.767], [2.744, 8.73, 8.086], [6.614, 2.709, 0.455], [0.59, 2.376, 3.957], [7.945, 5.749, 0.02], [9.211, 2.953, 6.868], [2.058, 2.107, 1.34], [1.692, 7.394, 2.739], [7.775, 7.45, 7.574], [9.446, 0.932, 1.284]], "N": [[0.681, 2.068, 5.86], [9.559, 9.527, 9.78], [9.328, 6.831, 9.001], [1.767, 5.944, 7.16], [9.482, 9.424, 5.456], [8.181, 7.716, 4.012], [9.539, 4.248, 8.075], [9.076, 6.732, 6.441], [4.091, 5.372, 8.897], [1.813, 4.593, 9.612], [6.621, 5.338, 4.355]], "O": [[5.312, 1.682, 0.054], [6.657, 4.212, 9.402], [6.734, 6.425, 8.597], [3.067, 8.392, 3.07], [4.733, 0.615, 3.48], [0.533, 4.161, 3.428], [5.486, 2.976, 4.752], [0.932, 1.325, 2.506], [4.669, 5.639, 1.648], [9.01, 4.446, 0.819], [7.931, 1.529, 0.068], [7.83, 3.356, 5.922], [2.967, 3.554, 1.972], [1.956, 7.95, 9.44], [2.398, 2.925, 4.235], [6.491, 7.59, 6.149], [3.289, 5.232, 4.267], [2.908, 3.491, 7.237], [7.332, 9.18, 8.124], [5.543, 7.944, 3.732], [0.327, 7.79, 1.662], [8.688, 2.234, 3.579], [8.343, 9.747, 2.28], [3.852, 1.216, 5.933], [9.022, 1.225, 7.596], [2.937, 0.838, 0.648], [6.666, 3.396, 2.075], [4.282, 9.498, 8.672], [4.979, 9.174, 1.326], [6.32, 0.538, 5.491], [1.033, 7.275, 4.432], [3.675, 8.118, 6.651], [5.72, 4.637, 6.887], [1.551, 9.79, 7.38], [0.543, 2.367, 0.342], [2.063, 5.786, 2.191], [7.664, 6.601, 1.507]], "Sc": [[5.382, 9.174, 6.909], [2.73, 6.696, 5.566], [8.033, 0.366, 4.202], [5.118, 4.497, 2.987], [8.341, 4.175, 2.834]], "Si": [[5.054, 1.384, 4.879], [6.473, 4.117, 5.565], [8.365, 0.345, 8.868], [9.468, 7.741, 5.144], [0.363, 0.531, 6.543], [5.666, 5.145, 8.444], [4.559, 8.954, 2.881], [2.669, 4.804, 8.14], [6.696, 7.07, 4.558], [0.121, 5.909, 7.627], [0.296, 3.908, 9.653], [4.407, 0.385, 0.239], [2.205, 4.409, 3.281], [0.393, 8.004, 9.843]]}}, "run_times": ["a learned potential's quench at 7 K/ps in LAMMPS, 4 melts to a run, 4 runs (398 atoms): 4,153 to 4,615 s each on 4 vCPUs (AMD EPYC).", "a learned potential's quench of 6 small cells in LAMMPS (79 atoms): 284 s on 4 vCPUs (AMD EPYC).", "r²SCAN relaxation, 6 runs (79 to 82 atoms): 27 to 58 s each on 16 vCPUs (AMD EPYC).", "r²SCAN single point, 6 runs (79 to 82 atoms): 8 to 13 s each on 16 vCPUs (AMD EPYC, Intel Xeon).", "HSE06 single point, 6 runs (79 to 82 atoms): 11 to 23 s each on 16 vCPUs (AMD EPYC)."]}